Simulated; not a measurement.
{"property": "energy of a planar fault", "host": "W", "host_structure": "bcc", "fault": "coherent twin boundary on (1 1 2)", "condition": "+2% of biaxial strain", "series": ["The coherent twin boundary on (1 1 2) in bcc W, by biaxial strain"], "definition": "The energy is the excess over the perfect crystal, for each unit of the fault's area. The crystal is mirrored across the boundary. The strain lies in the fault's plane, and the crystal is free along the normal.", "method": "r²SCAN, with plane waves and PAW, in a periodic cell of 28 atoms with no vacuum, and two boundaries in its 36 Å. Its structure was searched for in the unstrained neutral crystal. The learned potential PET-MAD relaxed 28 shaken starts, of which 20 covered the two sides' translations, and 4 in cells doubled in the plane. r²SCAN relaxed the ideal structure, the potential's lowest and a shake of the best, with the atoms and the cell's third vector free. No atom was added or removed. The best was then shaken and relaxed again with the biaxial strain, so a quite different form that this favours would be missed. The plane waves faded out smoothly about a cutoff of 330 eV, with Gaussian smearing of 0.2 eV, and energies are taken to zero width. It was relaxed on 15×9×1 k-points, and its energy is on 29×18×3. The DFT code's search for lower electronic states ran on each final structure, and included magnetic ones. PBEsol, RPBE and LDA repeated it as single points on r²SCAN's structures, at 330, 330 and 330 eV. The structures were scaled by 0.995 for PBEsol, 1.009 for RPBE and 0.989 for LDA, which brings the pure host to that functional's own volume. There is no spin–orbit coupling, and no vibration or temperature. Neighbours are listed out to 3.35 Å, or to 1.22 times the nearest one's distance if that is more.", "known_errors": "Boundaries of this sort haven't been checked against measurements. Cells half as long again moved 14 faults' energies by 1.2 mJ/m² (0.5%) on average, and at most by 9 (2.5%). A search with about three times the starts changed none of 19 boundaries drawn at random. A metal's expansion is an estimate, corrected by the finer mesh's stress and a guessed stiffness, and can differ by 0.05 Å from its relaxed structure's. The effect of strain or of carriers hasn't been checked against measurements.", "fault_energy_mJ_per_m2": {"r2SCAN": 864, "PBEsol": 783, "RPBE": 739, "LDA": 775}, "agreement": "The methods agree on the sign. They span 125, or 16% of their mean size.", "at_the_fault_r2SCAN": {"energy_for_each_cell_of_the_plane_meV": 690.1, "area_of_that_cell_ang2": 12.8, "on_the_coarser_mesh_mJ_per_m2": 873, "expansion_along_the_normal_ang": 0.09, "nearest_inequivalent_atoms": [{"element": "W", "height_ang": -3.87, "neighbours_ang": "1 W at 2.680, 1 W at 2.711, 2 W at 2.771, 2 W at 2.789, 2 W at 2.799, 2 W at 3.148, 4 W at 3.210", "bader_charge_e": 0.02}, {"element": "W", "height_ang": -2.59, "neighbours_ang": "1 W at 2.709, 1 W at 2.743, 2 W at 2.761, 2 W at 2.789, 2 W at 2.799, 1 W at 3.167, 2 W at 3.197, 1 W at 3.202, 2 W at 3.208", "bader_charge_e": 0.0}, {"element": "W", "height_ang": -1.35, "neighbours_ang": "1 W at 2.680, 1 W at 2.704, 2 W at 2.761, 2 W at 2.799, 2 W at 2.821, 1 W at 3.147, 2 W at 3.197, 2 W at 3.236", "bader_charge_e": -0.02}, {"element": "W", "height_ang": 0.0, "neighbours_ang": "2 W at 2.744, 2 W at 2.799, 2 W at 2.815, 2 W at 2.821, 1 W at 3.194, 1 W at 3.202, 2 W at 3.236, 2 W at 3.243", "bader_charge_e": 0.02}, {"element": "W", "height_ang": 5.13, "neighbours_ang": "1 W at 2.709, 1 W at 2.719, 2 W at 2.772, 2 W at 2.780, 2 W at 2.799, 1 W at 3.159, 1 W at 3.166, 2 W at 3.212, 2 W at 3.218", "bader_charge_e": 0.0}]}, "perfect_crystal_r2SCAN": {"space_group": "Im-3m (229)", "unstrained_cell_to_which_the_indices_refer": {"a_ang": 3.169, "b_ang": 3.169, "c_ang": 3.169, "alpha": 90.0, "beta": 90.0, "gamma": 90.0}, "bulk_modulus_at_fixed_shape_and_sites_GPa": 319, "stress_xx_yy_zz_GPa_tension_positive": [10.2, 11.0, -0.1], "atoms": [{"element": "W", "neighbours_ang": "2 W at 2.712, 4 W at 2.778, 2 W at 2.799, 2 W at 3.160, 4 W at 3.213", "bader_charge_e": 0.0}]}, "structure_r2SCAN": {"space_group": "Pmc2_1 (26)", "cell_ang": [[2.799, 0.0, 0.0], [0.0, 4.571, 0.0], [0.0, 0.0, 35.838]], "atoms_ang": ["W 1.861 -0.001 -0.067", "W 0.926 2.284 1.205", "W -0.007 -0.001 2.477", "W 1.862 2.284 3.758", "W 0.934 -0.001 5.020", "W -0.017 2.284 6.306", "W 1.847 -0.001 7.540", "W 0.896 2.284 8.893", "W 1.833 -0.001 10.244", "W -0.028 2.284 11.479", "W 0.922 -0.001 12.764", "W 1.851 2.284 14.027", "W -0.018 -0.001 15.307", "W 0.914 2.284 16.579", "W 1.849 -0.001 17.852", "W -0.015 2.284 19.125", "W 0.917 -0.001 20.397", "W 1.847 2.284 21.677", "W -0.023 -0.001 22.940", "W 0.928 2.284 24.225", "W 1.863 -0.001 25.459", "W 0.014 2.284 26.812", "W 1.877 -0.001 28.163", "W 0.938 2.284 29.398", "W -0.011 -0.001 30.684", "W 1.858 2.284 31.946", "W 0.929 -0.001 33.226", "W -0.004 2.284 34.498"]}, "run_times": ["r²SCAN relaxation of the perfect crystal, in the DFT code (1 atoms): 11 s on 8 vCPUs (AMD EPYC).", "a search of a boundary's structures on the learned potential PET-MAD (28 atoms): 39 s on 16 vCPUs (Intel Xeon).", "r²SCAN relaxation of a fault, with single points of it and of the perfect crystal, in the DFT code (28 atoms): 978 s on 16 vCPUs (AMD EPYC).", "r²SCAN relaxation of a fault under its strain or carriers, with single points of it and of the perfect crystal, in the DFT code (28 atoms): 1,274 s on 16 vCPUs (Intel Xeon).", "PBEsol search for the perfect crystal's volume, in the DFT code (1 atoms): 5 s on 8 vCPUs (AMD EPYC).", "PBEsol single points on r²SCAN's structures, in the DFT code (28 atoms): 616 s on 16 vCPUs (Intel Xeon).", "RPBE search for the perfect crystal's volume, in the DFT code (1 atoms): 5 s on 8 vCPUs (AMD EPYC).", "RPBE single points on r²SCAN's structures, in the DFT code (28 atoms): 379 s on 16 vCPUs (Intel Xeon).", "LDA search for the perfect crystal's volume, in the DFT code (1 atoms): 5 s on 8 vCPUs (AMD EPYC).", "LDA single points on r²SCAN's structures, in the DFT code (28 atoms): 346 s on 16 vCPUs (AMD EPYC)."]}